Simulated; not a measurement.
{"formula": "Mg3RhIn3", "space_group": "C2/m", "property": "plasma frequency and Fermi velocity", "method": {"name": "r²SCAN", "program": "The DFT code and BoltzTraP2 26.3.1", "known_error": "In our tests on 28 metals, its plasma frequencies missed the measured ones by 13% in the median and were mostly too high, most of all in the magnets Fe and FeSn, at 1.7 and 2.6 times the measured."}, "notes": ["BoltzTraP2 interpolated the bands from 4591 irreducible k-points. The sums over the Fermi surface are at 300 K, without spin–orbit coupling. The plasma frequency is Drude's, unscreened. All electrons are taken to have one mean free path λ, which isn't calculated. Correlations that make electrons heavier are left out."], "structure": {"cell": {"a": 10.934, "b": 3.337, "c": 16.727, "beta": 105.38}, "sites": [["Mg", "4i", -0.0007, 0, 0.373], ["Mg", "4i", 0.1314, 0, 0.9259], ["Mg", "4i", 0.2519, 0, 0.2535], ["Rh", "4i", 0.3008, 0, 0.6352], ["In", "4i", 0.3533, 0, 0.4747], ["In", "4i", 0.3889, 0, 0.9211], ["In", "4i", 0.4948, 0, 0.7763]], "relaxed_in": "r²SCAN", "starting_structure": "a guess, made by putting other elements into a known structure and scaling its cell"}, "values": {"plasma_frequency_eV": 4.46, "rms_fermi_velocity_1e5_m_per_s": 7.08, "resistivity_times_mean_free_path_1e-16_ohm_m2": 19.4, "lowest_plasma_frequency_eV": 3.55, "highest_plasma_frequency_eV": 5.13, "resistivity_times_mean_free_path_along_best_axis_1e-16_ohm_m2": 15.2, "resistivity_times_mean_free_path_along_worst_axis_1e-16_ohm_m2": 29.0}, "ground_state": {"method": "r²SCAN", "program": "dft", "energy_above_hull_meV_per_atom": 47, "magnetic_order": "none"}, "notes_on_the_results": {"notes": ["The plasma frequency is 5.13 eV along b, 4.56 along c and 3.55 normal to the bc plane, with a root mean square of 4.46. On their own k-mesh, these sums have 0.32 states per eV and atom at the Fermi level.", "The resistivity times λ is 15.2 × 10⁻¹⁶ Ω m² along b, 18.3 at 7° from the normal to the ab plane and 29.0 at 7° from a, with a harmonic mean of 19.4."]}, "run_times": {"this_property": ["r²SCAN single point with band energies, 11 runs (14 atoms, 144 k-points): from 19 s (bands at 320 k-points) to 2.1 min (bands at 1,530 k-points) on 16 vCPUs, summing to 10 min.", "BoltzTraP2, band interpolation and Boltzmann transport, 4 runs (14 atoms, 7 bands): from 7 s (96 irreducible k-points) to 14 s (1,496 irreducible k-points) on 4 vCPUs (AMD EPYC), summing to 37 s.", "BoltzTraP2, band interpolation and Boltzmann transport (14 atoms, 7 bands, 4,591 irreducible k-points): 61 s on 32 vCPUs (Intel Xeon).", "Together these used 3.3 vCPU-hours."]}}